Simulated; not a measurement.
{"series": "Adsorption of oxidants on Ru(0001), with a quarter layer of O in hcp hollows (2×2)", "what_changes": "the oxidant", "about": "These values are gathered from the members' own records, and the series may have further members that aren't given here. A pair of members is compared in the methods that have both. The methods disagree on it if two put it in opposite orders, each by more than any stated margin, and it's otherwise too close to tell if one is within that margin. Signs are counted likewise. A percentage is null where the mean size is within the margin. Agreement between methods doesn't show that they're right.", "quantities": [{"quantity": "adsorption energy, in eV", "methods_and_checks": ["Plane-wave PAW DFT, with one adsorbate in a periodic slab's cell. A learned potential proposed the poses, r²SCAN+rVV10 relaxed the best, and the other functionals took its lowest structure, which they relaxed again on metals and left as it was elsewhere, so another form may be lower in them. Each value is for the lowest structure found in which the adsorbate stays whole, counted from the clean slab and the free adsorbate, and is negative for binding. A member that reacted in every start, or in effect in its lowest structure, is missing. Reactions weren't searched for and no barrier was calculated, so a member with no remark on a lower product may be only metastable too. Members can also differ in their cell, as each one's coverage shows, and unlike surfaces in their slab's thickness and in how fully they're ended."], "members": [{"member": "H2O", "note": "1.0 per nm²; O bonded to the surface's Ru at 2.24 Å; its class is unchecked against measurements", "r²SCAN+rVV10": -1.01, "rev-vdW-DF2": -0.85, "vdW-DF2": -0.66, "RPBE": -0.38}, {"member": "O2", "note": "1.0 per nm²; O bonded to the surface's Ru at 1.97 Å; the search also met a lower product of a reaction, at -4.91 eV in r²SCAN+rVV10; its class is unchecked against measurements", "r²SCAN+rVV10": -2.06, "rev-vdW-DF2": -2.12, "RPBE": -1.29}, {"member": "O3", "note": "1.0 per nm²; O bonded to the surface's Ru at 1.95 Å; the search also met a lower product of a reaction, at -6.36 eV in r²SCAN+rVV10; its class is unchecked against measurements; its own record has a doubt", "r²SCAN+rVV10": -3.67}, {"member": "N2O", "note": "1.0 per nm²; N bonded to the surface's Ru at 2.04 Å; the search also met a lower product of a reaction, at -3.88 eV in r²SCAN+rVV10; its class is unchecked against measurements", "r²SCAN+rVV10": -0.87, "rev-vdW-DF2": -0.77, "vdW-DF2": -0.49}, {"member": "CO2", "note": "1.0 per nm²; O bonded to the surface's Ru at 2.40 Å; its class is unchecked against measurements", "r²SCAN+rVV10": -0.47, "rev-vdW-DF2": -0.31, "vdW-DF2": -0.27}], "agreement": {"margin": 0.05, "all methods": {"on_each_member's_sign": {"agree": 4, "disagree": 0}, "on_each_pair's_order": {"agree": 6, "disagree": 0}}, "rev-vdW-DF2 against r²SCAN+rVV10": {"on_each_member's_sign": {"agree": 4, "disagree": 0}, "on_each_pair's_order": {"agree": 6, "disagree": 0}, "mean_difference": 0.09, "mean_absolute_difference_as_percent_of_the_mean_size": 10.9, "mean_absolute_difference_in_changes_between_members_as_percent_of_their_mean_size": 14.7}, "vdW-DF2 against r²SCAN+rVV10": {"on_each_member's_sign": {"agree": 3, "disagree": 0}, "on_each_pair's_order": {"agree": 3, "disagree": 0}, "mean_difference": 0.31, "mean_absolute_difference_as_percent_of_the_mean_size": 39.6, "mean_absolute_difference_in_changes_between_members_as_percent_of_their_mean_size": 33.3}, "RPBE against r²SCAN+rVV10": {"on_each_member's_sign": {"agree": 2, "disagree": 0}, "on_each_pair's_order": {"agree": 1, "disagree": 0}, "mean_difference": 0.7, "mean_absolute_difference_as_percent_of_the_mean_size": 45.6, "mean_absolute_difference_in_changes_between_members_as_percent_of_their_mean_size": 13.3}}}]}